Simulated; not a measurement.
{"property": "ideal tensile strength", "host": "Ge", "host_structure": "diamond-cubic", "load": "tension along [1 1 1]", "guest": "Sn on 1 of 16 Ge sites", "cell": "Ge15Sn", "series": ["The ideal strength of diamond-cubic Ge in tension along [1 1 1], with a guest on 1 of 16 Ge sites", "The ideal strength of diamond-cubic Ge in tension along [1 1 1], by its share of Sn on Ge sites"], "definition": "The crystal is stretched along [1 1 1], which is z, with its atoms and the other five stresses relaxed. The x axis is along [1 -1 0]. The guests form an ordered, neutral superlattice, whether or not so much would dissolve. Its planes of guests can set the peak, so a random solution's strength may be quite different. The ideal strength is the first peak of the true stress against the engineering strain, along a path that keeps the cell's periodicity and the symmetry that the load leaves. It is an upper bound for a crystal with no defects, and real ones usually fail far below it.", "method": "r²SCAN, PBEsol and RPBE each relaxed the crystal and followed its own path, in VASP 6.6.1 (a patched build), in a cell of 16 atoms with 216 k-points and Gaussian smearing of 0.1 eV. All values are from plane waves to 600 eV and the PAW datasets Ge_d_GW and Sn_d_GW. Stresses were corrected for the basis's Pulay stress. An optimiser of ours relaxed whatever the load's symmetry leaves free, until what was left should change the stress by about 1% or 0.02 GPa, though a point, even the peak, can be some 6% high where the crystal is about to give way. The highest point was then nudged, within that symmetry, and relaxed again more tightly. A fall of under 2% or 0.1 GPa isn't counted as a peak. The peak is the highest calculated point, so its strain can be off by half a step, and its stress can be about 2% low. HSE06 is a single point at r²SCAN's peak, on 8 k-points. Its stress is the slope of its energy along that path, with r²SCAN's change to the finer mesh added, so it only estimates its own peak. The runs had no spin, and at the highest stress a start from parallel moments found no lower state. With no load, the cell was also relaxed from a shake, which found nothing over 0.015 eV lower. It was then relaxed with each unlike bond of the guest pulled open by 1 Å, which found nothing over 0.01 eV lower. The pure host's path, on its own usual k-mesh, was tested near its highest stress, and further back if it was unstable there. The test took the phonons by finite displacements (Phonopy), at the 16 wavevectors of a supercell of 32 atoms with 54 k-points, and long waves in every direction from the elastic constants under that stress. It misses instabilities at other wavevectors, and any that has healed by that strain. Wavevectors are in the conventional cell's reciprocal vectors. Gaps are those on the k-mesh. There is no spin–orbit coupling, zero-point motion or temperature.", "known_errors": "Values of this sort haven't been checked against measurements. In a sample of cases, a finer k-mesh with less smearing moved most peaks by under 1%, but several metals' by up to 7%. Where a curve pauses, the mesh can also decide whether that pause counts as the first peak, and so change the value severalfold. Single points in a second code, our DFT code, on the same structures gave most peak stresses within 2%, and all over 1 GPa within 6%. Where PBEsol's peak was estimated in the same way as HSE06's, as a test, it missed that functional's own by 1% at the median, but by over 10% in a few cases. With free carriers the first slope is less certain than the peak. On the finer mesh with less smearing it rose by 6% with B in Si, though it didn't move with Si in AlN.", "doubts": ["Some of these results are doubtful; see the notes after them."], "peak_stress_GPa": {"r2SCAN": 13.4, "PBEsol": 12.6, "RPBE": 10.1, "HSE06": 13.9}, "agreement": "The methods span 3.8 GPa, or 30% of their mean size.", "strain_at_the_peak_percent": {"r2SCAN": 17.5, "PBEsol": 17.5, "RPBE": 16.2}, "how_the_path_ends": {"r2SCAN, PBEsol and RPBE": "The stress passes through a smooth peak."}, "earlier_instability": "Whether a distortion that the path forbids sets in earlier wasn't tested. In r²SCAN, in the pure host, no tested phonon or long wave is clearly unstable at a strain of 15.0%, where the stress is 98% of its highest.", "pure_host_peak_stress_on_the_same_k_points_GPa": {"r2SCAN": 14.6, "PBEsol": 13.6, "RPBE": 10.9}, "change_from_the_pure_host_percent": {"r2SCAN": -7.7, "PBEsol": -7.5, "RPBE": -7.6}, "agreement_on_the_change": "The methods agree on the sign. They span 0.2 percentage points, or 3% of their mean size.", "unstrained_crystal": {"space_group": "R3m (160)", "conventional_cell_to_which_the_indices_refer_as_a_mean_over_the_supercell": {"r2SCAN": {"a_ang": 5.742}, "PBEsol": {"a_ang": 5.734}, "RPBE": {"a_ang": 5.88}}, "volume_that_the_guest_adds_good_to_about_1_r2SCAN_ang3": 11.6, "structure_r2SCAN": {"cell_ang": [[-4.058, -2.343, 6.63], [4.058, -2.343, 6.63], [0.0, 4.686, 6.63]], "atoms_ang": ["Ge 0.000 0.000 2.574", "Ge 0.000 2.339 3.318", "Ge 0.000 2.261 5.772", "Ge 2.026 -1.170 3.318", "Ge 1.958 -1.130 5.772", "Ge 2.026 1.170 6.628", "Ge 2.027 1.170 9.118", "Ge -2.026 -1.170 3.318", "Ge -1.958 -1.130 5.772", "Ge -2.026 1.170 6.628", "Ge -2.027 1.170 9.118", "Ge 0.000 -2.339 6.628", "Ge 0.000 -2.340 9.118", "Ge 0.000 0.000 9.946", "Ge 0.000 0.000 12.429", "Sn 0.000 0.000 0.000"]}}, "path_r2SCAN": {"columns": ["strain_percent", "stress_GPa", "energy_meV_per_atom", "volume_change_percent", "strain_along_x_percent", "strain_along_y_percent", "the_Ge–Ge_bond_that_stretches_most_ang", "gap_eV"], "rows": ["0.0 | -0.02 | 0.0 | 0.0 | 0.0 | 0.0 | 2.49 | 0.0", "1.0 | 1.42 | 1.0 | 0.8 | -0.1 | -0.1 | 2.508 | 0.0", "2.5 | 3.44 | 6.4 | 1.8 | -0.3 | -0.3 | 2.535 | 0.0", "5.0 | 6.31 | 24.5 | 3.8 | -0.6 | -0.6 | 2.585 | 0.0", "7.5 | 8.84 | 52.4 | 5.7 | -0.8 | -0.8 | 2.64 | 0.0", "10.0 | 10.9 | 88.3 | 7.9 | -0.9 | -0.9 | 2.703 | 0.0", "12.5 | 12.5 | 130.8 | 9.9 | -1.1 | -1.1 | 2.774 | 0.0", "15.0 | 13.3 | 177.3 | 12.0 | -1.3 | -1.3 | 2.849 | 0.0", "17.5 | 13.4 | 225.3 | 14.0 | -1.5 | -1.5 | 2.967 | 0.0", "20.0 | 13.1 | 272.9 | 16.0 | -1.7 | -1.7 | 3.098 | 0.0"]}, "path_PBEsol_strain_percent_and_stress_GPa": "0.0 -0.02; 1.0 1.23; 2.5 2.97; 5.0 5.82; 7.5 8.13; 10.0 10.1; 12.5 11.4; 15.0 12.2; 17.5 12.6; 20.0 12.5; 22.5 11.7", "path_RPBE_strain_percent_and_stress_GPa": "0.0 0.02; 1.0 1.02; 2.5 2.53; 5.0 4.82; 7.5 7.01; 10.0 8.46; 12.5 9.55; 15.0 10.0; 16.2 10.1; 17.5 10.0; 20.0 9.2", "at_the_highest_stress_r2SCAN": {"space_group": "R3m (160)", "stresses_xx_yy_zz_yz_xz_xy_GPa_tension_positive": [0.03, 0.03, 13.4, 0.0, 0.0, 0.0], "bonds_in_the_cell_with_their_lengths_unstrained_and_here_ang": ["3 Ge–Ge: 2.49 to 2.97", "1 Ge–Ge: 2.48 to 2.86", "3 Ge–Ge: 2.46 to 2.79", "1 Ge–Sn: 2.57 to 2.89", "3 Ge–Sn: 2.57 to 2.66", "3 Ge–Ge: 2.45 to 2.49", "6 Ge–Ge: 2.46 to 2.50", "3 Ge–Ge: 2.49 to 2.52", "3 Ge–Ge: 2.48 to 2.50", "6 Ge–Ge: 2.49 to 2.51"], "structure": {"cell_ang": [[-3.997, -2.308, 7.791], [3.997, -2.308, 7.791], [0.0, 4.615, 7.791]], "atoms_ang": ["Ge 0.000 0.000 3.016", "Ge 0.000 2.318 3.935", "Ge 0.000 2.242 6.724", "Ge 2.008 -1.159 3.935", "Ge 1.942 -1.121 6.724", "Ge 1.992 1.150 7.761", "Ge 1.993 1.151 10.728", "Ge -2.008 -1.159 3.935", "Ge -1.942 -1.121 6.724", "Ge -1.992 1.150 7.761", "Ge -1.993 1.151 10.728", "Ge 0.000 -2.300 7.761", "Ge 0.000 -2.301 10.728", "Ge 0.000 0.000 11.710", "Ge 0.000 0.000 14.567", "Sn 0.000 0.000 0.126"]}}, "gaps_there_on_HSE06's_mesh_eV": {"HSE06": 0.0, "r2SCAN": 0.0}, "notes_on_the_results": {"doubts": ["HSE06's estimate is rough, since on its coarser k-mesh the same estimate of r²SCAN's own stress is 18% off."]}, "run_times": ["r²SCAN relaxation of the crystal, in VASP, 2 runs (2 atoms): 35 to 154 s each on 16 vCPUs (AMD EPYC).", "r²SCAN relaxations of the crystal with its guest, in VASP (16 atoms): 3,746 s on 32 vCPUs (Intel Xeon).", "r²SCAN relaxation of the crystal, in VASP (16 atoms): 3,526 s on 32 vCPUs (AMD EPYC).", "r²SCAN relaxations along the path, in VASP, 6 runs (16 atoms): 1,466 to 3,788 s each on 32 vCPUs (AMD EPYC, Intel Xeon).", "r²SCAN relaxations along the path, in VASP, 3 runs (2 atoms): 599 to 1,359 s each on 16 vCPUs (AMD EPYC).", "r²SCAN phonons and stiffness of the unstrained crystal, in VASP (32 atoms): 3,230 s on 32 vCPUs (AMD EPYC).", "r²SCAN phonons and stiffness of the strained crystal, in VASP (32 atoms): 3,542 s on 32 vCPUs (AMD EPYC).", "r²SCAN single point at the peak, and a trial of moments, in VASP (16 atoms): 1,736 s on 32 vCPUs (AMD EPYC).", "HSE06 single point at the peak, in VASP (16 atoms): 4,381 s on 32 vCPUs (AMD EPYC).", "r²SCAN single point at the peak, in VASP (16 atoms): 228 s on 32 vCPUs (Intel Xeon).", "PBEsol relaxation of the crystal, in VASP (16 atoms): 548 s on 32 vCPUs (AMD EPYC).", "PBEsol relaxations along the path, in VASP, 5 runs (16 atoms): 938 to 3,223 s each on 32 vCPUs (AMD EPYC).", "PBEsol relaxation of the crystal, in VASP (2 atoms): 47 s on 16 vCPUs (AMD EPYC).", "PBEsol relaxations along the path, in VASP (2 atoms): 246 s on 16 vCPUs (AMD EPYC).", "RPBE relaxation of the crystal, in VASP (16 atoms): 396 s on 32 vCPUs (AMD EPYC).", "RPBE relaxations along the path, in VASP, 5 runs (16 atoms): 597 to 1,660 s each on 32 vCPUs (AMD EPYC, Intel Xeon).", "RPBE relaxation of the crystal, in VASP (2 atoms): 286 s on 16 vCPUs (AMD EPYC).", "RPBE relaxations along the path, in VASP (2 atoms): 267 s on 16 vCPUs (Intel Xeon)."]}